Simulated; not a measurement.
{"formula": "LaCm3(PO4)4", "space_group": "Cm", "property": "magnetic ground state among collinear orders", "method": {"name": "r²SCAN", "program": "dft", "known_error": "On compounds of Ce, Yb and the actinides in our tests, it told rightly whether a magnet has a net moment or is an antiferromagnet in 29 of 41, and gave moments to 30 of 43 that have no magnetic order."}, "notes": ["The moments are spins alone, and a site's is that within a sphere whose radius is about 0.4 of its atom's shortest bond.", "A label such as Cm1 counts that element's sites, in the structure's order.", "The values with spin–orbit coupling rest on a further run, with no atom moved and the spins started along c. All the others leave it out.", "Nearly all the compounds of Cm from which the hull is built are copies of like elements' compounds, so a missing competing phase is likelier than usual.", "The gap in r²SCAN is typically 20 to 30% too narrow, by our tests.", "With spin–orbit coupling a gap in r²SCAN is usually too narrow, so it needn't be nearer the real one than the gap without."], "caution": "Some of these results are doubtful; see the notes after them.", "structure": {"cell": {"a": 9.462, "b": 7.115, "c": 9.461, "beta": 97.54}, "sites": [["La", "2a", -0.0003, 0, 0.0006], ["Cm", "2a", 0.1243, 0, 0.6247], ["Cm", "2a", 0.4995, 0, 0.501], ["Cm", "2a", 0.6249, 0, 0.1268], ["P", "2a", 0.252, 0, 0.2526], ["P", "2a", 0.376, 0, 0.8733], ["P", "2a", 0.7472, 0, 0.7489], ["P", "2a", 0.8731, 0, 0.3782], ["O", "2a", 0.2144, 0, 0.8817], ["O", "2a", 0.2421, 0, 0.4143], ["O", "2a", 0.3846, 0, 0.7116], ["O", "2a", 0.414, 0, 0.2431], ["O", "2a", 0.7113, 0, 0.3867], ["O", "2a", 0.7368, 0, 0.9106], ["O", "2a", 0.8816, 0, 0.2164], ["O", "2a", 0.9085, 0, 0.7381], ["O", "4b", 0.1709, 0.3286, 0.6729], ["O", "4b", 0.1769, 0.1722, 0.1771], ["O", "4b", 0.4503, 0.3291, 0.4538], ["O", "4b", 0.4521, 0.1696, 0.951]], "relaxed_in": "r²SCAN", "starting_structure": "a guess, made by putting other elements into another crystal's structure, with its cell estimated from like compounds, by learned potentials and a fit to DFT's volumes"}, "values": {"magnetic_order": "ferrimagnetic", "kind_of_order_is_decided_in_this_method": false, "net_moment_μB_per_formula_unit": 7.0, "magnetisation_T": 0.26, "site_moments_μB": {"Cm1": 6.49, "Cm2": -6.47, "Cm3": 6.49}, "with_spin_orbit": {"sizes_of_spin_moments_μB": {"Cm": 6.31}, "net_spin_moment_μB_per_formula_unit": 6.84}, "without_it_on_the_same_k_points": {"sizes_of_spin_moments_μB": {"Cm": 6.48}, "net_spin_moment_μB_per_formula_unit": 7.0}, "list_of_orders": [{"order": "the ground state's order (spins opposed in all of the Cm2–Cm3 pairs at 3.88 Å, all of the Cm1–Cm2 pairs at 3.88 Å and all of the Cm2–Cm3 pairs at 5.87 Å)", "energy_meV_per_magnetic_atom": -7.4}, {"order": "spins opposed in all of the Cm2–Cm3 pairs at 3.88 Å, all of the Cm1–Cm2 pairs at 3.88 Å and 2/3 of the Cm2–Cm3 pairs at 5.87 Å", "energy_meV_per_magnetic_atom": -7.3}, {"order": "spins opposed in all of the Cm2–Cm3 pairs at 3.88 Å, 2/3 of the Cm1–Cm2 pairs at 3.88 Å and 2/3 of the Cm2–Cm3 pairs at 5.87 Å", "energy_meV_per_magnetic_atom": -5.5}, {"order": "parallel spins", "energy_meV_per_magnetic_atom": 0}]}, "ground_state": {"method": "r²SCAN", "program": "dft", "energy_above_hull_meV_per_atom": 20}, "notes_on_the_results": {"notes": ["By their coarse meshes of k-points, the list's energies can be several meV off.", "The magnetic order is undecided, since the lowest states are too close to rank with confidence. One of them has opposed spins and no net moment, and the values are for another. Spins are opposed in all of the Cm2–Cm3 pairs at 3.88 Å and in all of the Cm1–Cm2 pairs at 3.88 Å.", "This is the lowest state found from 24 collinear starts. The list's distances and energies, per Cm, are from rougher runs with fewer k-points, on the structure relaxed from parallel spins. With the full k-points, and relaxed only where that promised a gain, this state lies 7.4 meV per Cm below parallel spins. Relaxing this order promised next to no gain, so its structure is the one to which the parallel start relaxed. The list leaves out further states, from −5.5 up."]}}